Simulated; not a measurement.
{"formula": "Y2MnO2Se2", "space_group": "Cmc2_1", "property": "band gap", "method": {"name": "HSE06, without phonons or spin–orbit coupling", "program": "dft", "known_error": "In our tests on 44 magnetic insulators of 3d metals, HSE06 missed the measured gap, mostly an edge of absorption, by 0.7 eV on average, and was usually too wide."}, "notes": ["Excitations within a partly filled d shell can absorb light far below this gap.", "Coordinates of k are in the reciprocal axes of the conventional cell.", "The remaining notes are on the crystal's structure and ground state.", "r²SCAN can choose the wrong magnetic order, or give one to a crystal that really has none."], "caution": "The crystal's structure or ground state is in some doubt; see the notes after the results.", "values": {"band_gap_eV": 2.66, "gap_type": "indirect", "valence_top_at": "Γ", "conduction_bottom_at": "zone-boundary point k = (0.5, 0.5, 0)", "least_direct_gap_eV": 2.72, "least_direct_gap_at": "Γ"}, "structure": {"cell": {"a": 3.815, "b": 15.954, "c": 16.955}, "sites": [["Y", "4a", 0, 0.0788, 0], ["Y", "4a", 0, 0.0792, 0.3333], ["Y", "4a", 0, 0.2321, 0.5031], ["Y", "4a", 0, 0.2357, 0.8299], ["Mn", "4a", 0, 0.3632, 0.6657], ["Mn", "4a", 0, 0.4145, 0.1919], ["O", "4a", 0, 0.2109, 0.96], ["O", "4a", 0, 0.2105, 0.372], ["O", "4a", 0, 0.3691, 0.7832], ["O", "4a", 0, 0.3685, 0.548], ["Se", "4a", 0, 0.012, 0.1644], ["Se", "4a", 0, 0.2632, 0.1635], ["Se", "4a", 0, 0.4189, 0.3435], ["Se", "4a", 0, 0.4237, 0.9811]], "relaxed_in": "r²SCAN", "starting_structure": "a guess, made by putting other elements into another crystal's structure, and relaxing or resizing it with learned potentials"}, "ground_state": {"method": "r²SCAN", "program": "dft", "energy_above_hull_meV_per_atom": 58, "band_gap_eV": 1.63, "magnetic_order": "antiferromagnetic"}, "notes_on_the_results": {"notes": ["The remaining notes are on the crystal's structure and ground state.", "Another structure of this formula, one built by analogy with a form of Ce₂MnO₂Se₂, in space group P-4m2, lies 40 meV per atom below the crystal."]}, "run_times": {"this_property": ["HSE06 single point with band energies (28 atoms, 20 k-points, bands at 6 k-points, spin-polarised): 2.5 min on 32 vCPUs (Intel Xeon)."]}}